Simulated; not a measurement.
{"material": "P6₃/mmc Co(0001) on P-3m1 La₂O₃(0001)", "family": "metals on semiconductors and insulators", "design": {"substrate": "La2O3", "film": "Co", "fit": 1}, "method": "One abrupt interface between two stoichiometric slabs in vacuum, at 0 K, with the film strained to the substrate. Indices are on the axes of each space group's standard setting. Each crystal was relaxed beforehand in r²SCAN+rVV10 in VASP. The learned potential PET-MAD ranked its faces and endings, and with D3 chose the arrangement, and but for magnetic metals and some other magnets set the film's thinning and inner displacements and each slab's far face, which DFT holds as they are. r²SCAN+rVV10 in our DFT code (PAW, 480 eV, dipole correction) relaxed up to 6 Å on each side of the interface, and the same atoms of each slab alone, for up to three pairs of endings. The values are those of the pair with the highest work of separation less the cost of its two cuts, which is the potential's less what the bare slabs gain in DFT. Band edges are those of the unstrained bulk crystals in HSE06, plus any spin–orbit shift from r²SCAN in VASP, lined up by the atoms' potentials in each slab's middle, and followed to the interface along any field there.", "check_against_measurements": {"summary": "The barriers were compared with published measurements on 249 pairs, whatever face was measured and with a pair's two barriers related by its measured gap, and were 0.45 eV off for electrons and 0.53 for holes (root mean square), with the largest misses on wide gaps. Their differences between two substrates under one metal beat predicting none, though for electrons only narrowly without the gaps of over 5 eV, but those between two metals on one substrate didn't: they were 0.44 eV off against 0.38, though 70% of those measured at 0.2 eV or more had the right sign. The works were compared with those of 62 pairs, mostly from liquid drops on ceramics or glass and then raised by 28% (the median by which the solid metals' calculated surface energies exceed their liquids' measured surface tensions), and were 0.76 J/m² too high on average, most of all on nitrides, SiC and diamond, and their differences were worse than predicting none (1.04 against 0.54 J/m²). The dipole is unchecked. Where two metals' barriers were calculated to differ by 0.65 eV or more, the measured difference was typically a third of that, so a ranking of metals is the calculation's, and may not hold in real contacts. The 25 electron barriers that were calculated at 0.6 eV or less, with 1.5 eV or more for holes, were 0.5 eV too low on average. About a fifth of the library was added after this comparison: most of its magnets, ordered alloys and semimetals, every crystal of over 24 atoms, and those with Pr, Nd or a noble gas. Eleven electron barriers with those metals, seven of them Cr's, were then 0.77 eV off, or 0.43 without Cr on BN, which was 2.2 eV too low. Three more were stopped unfinished.", "properties": {"electron barrier": {"bar": "missed, with an error in a change of substrate of 0.63 eV, against a bar of 0.40 and 1.31 for predicting no change", "least_change_taken_as_resolved": "0.65 eV"}, "hole barrier": {"bar": "missed, with an error in a change of substrate of 0.80 eV, against a bar of 0.40 and 1.71 for predicting no change", "least_change_taken_as_resolved": "0.8 eV"}}, "failed": {"a barrier's change between two metals on one substrate": "an error of 0.44 eV, against a bar of 0.40 and 0.38 for predicting no change", "work of separation": "an error in a change of 1.04 J/m², against a bar of 0.45 and 0.54 for predicting no change"}}, "known_limit": "Against measurements of liquid metals on crystals with a gap, this method's works of separation did worse than predicting no change. They are those of ideal, clean faces, and can be many times the measured ones, above all on diamond, SiC and nitrides.", "warnings": ["Nothing tests how far the two crystals would react in time, or whether this interface could be grown. Other faces, endings or oxygen contents can give very different values."], "substrate": {"formula": "La2O3", "space_group": "P-3m1", "lattice_lengths_A": [3.924, 3.924, 6.077], "face": "(0001)", "cells_in_the_ending": 1, "outer_planes_before_relaxing": "O, La at 0.7 Å, O at 2.1 Å", "on_the_relaxed_bare_face": "each element's outermost atom lies at a depth of 0.0 Å for O and 0.6 Å for La", "hse06_gap_eV": 5.27, "r2scan_rvv10_gap_without_spin_orbit_coupling_eV": 4.18, "spin_orbit_coupling_included": true, "bare_ionisation_energy_eV": 6.37, "bare_electron_affinity_eV": 1.09}, "film": {"formula": "Co", "space_group": "P6_3/mmc", "lattice_lengths_A": [2.466, 2.466, 4.003], "face": "(0001)", "cells_in_the_ending": 1, "outer_planes_before_relaxing": "Co, Co at 2.0 Å", "note": "The lattice lengths are the unstrained crystal's, and the bare levels the strained film's.", "bare_work_function_eV": 4.8}, "fit": "7 cells of Co(0001) on 3 of La₂O₃(0001), with [5-4-10] along [1-100], in 40.0 Å² and 87 atoms; the film is strained by +4.2% and +4.2% in the plane and −4.6% along its normal", "values": {"electron_barrier_eV": 1.83, "hole_barrier_eV": 3.44, "work_of_separation_J_per_m2": 1.36, "shortest_distance_across_A": 2.14, "interface_dipole_eV": 1.88}, "standard_errors": {}, "definitions": {"electron_barrier_eV": "The substrate's conduction edge less the Fermi level.", "hole_barrier_eV": "The Fermi level less the substrate's valence edge.", "work_of_separation_J_per_m2": "The energy to part the interface into two relaxed slabs, with the film still strained.", "shortest_distance_across_A": "The shortest distance between an atom of the substrate and one of the film.", "interface_dipole_eV": "How far joining raises the film's levels against the substrate's, from where a common vacuum level puts them."}, "search": ["the learned potential PET-MAD, with D3's dispersion, relaxed 32 placings, and has a work of separation of 1.55 J/m² for this one", "La₂O₃ ends, before relaxing and in one cell of its face, in O, La at 0.7 Å, O at 2.1 Å", "Co ends, before relaxing and in one cell of its face, in Co, Co at 2.0 Å", "the potential has no spin, and was given Ni in place of Co", "in the search, ferromagnetic Co kept its bulk's structure throughout"], "other_endings": [], "bonding": "shortest distance across 2.14 Å (Co–O, the film's atom first); contacts within 1.17 times their covalent radii and 0.7 Å of both atoms' shortest: Co–O 15.0 per nm² at 2.14–2.16 Å, Co–La 7.5 per nm² at 3.53–3.55 Å", "structure": {"cell_A": [[0.0, 6.797, 0.0], [-5.886, -3.398, 0.0], [0.0, 0.0, 40.96]], "symbols": "O La O La O O La O La O O La O La O O La O La O O La O La O O La O La O O La O La O O La O La O O La O La O Co Co Co Co Co Co Co Co Co Co Co Co Co Co Co Co Co Co Co Co Co Co Co Co Co Co Co Co Co Co Co Co Co Co Co Co Co Co Co Co Co Co", "substrate_atoms": 45, "positions_from_the_learned_potential_A": [[-3.93, 2.26, 6.54], [-1.96, 1.13, 7.16], [-3.92, 0.01, 8.7], [-3.93, 2.26, 10.19], [-1.96, 1.13, 10.87], [-3.92, 2.27, 12.63], [-1.96, 1.13, 13.29], [-3.92, 0.0, 14.78], [-3.92, 2.27, 16.27], [-1.96, 1.13, 16.93], [-3.9, 2.25, 18.74], [-1.95, 1.12, 19.35], [-3.99, -0.05, 20.96], [-3.92, 2.26, 22.32], [-1.94, 1.15, 22.89], [-0.0, 2.26, 6.54], [-3.93, 4.53, 7.16], [-5.88, -3.39, 8.7], [-0.0, 2.26, 10.19], [-3.92, 4.53, 10.87], [-0.0, 2.27, 12.63], [-3.92, -2.27, 13.29], [0.0, 0.0, 14.78], [-0.0, 2.27, 16.27], [-3.92, -2.27, 16.93], [-0.02, 2.26, 18.73], [-3.93, -2.27, 19.35], [-5.83, 3.35, 20.88], [-0.01, 2.3, 22.35], [-4.04, 4.45, 23.32], [-1.96, 5.66, 6.54], [-0.0, 4.53, 7.16], [-1.96, 3.4, 8.7], [-1.96, 5.66, 10.19], [-5.88, 1.13, 10.87], [-1.96, 5.66, 12.63], [-0.0, 4.53, 13.29], [-1.96, 3.4, 14.78], [-1.96, 5.66, 16.27], [-0.0, 4.53, 16.93], [-1.97, -1.12, 18.71], [-0.01, 4.55, 19.35], [-1.96, 3.51, 20.96], [-2.0, -1.14, 22.41], [-5.83, 1.2, 23.44], [-5.47, -0.21, 34.42], [-4.35, 0.77, 32.51], [-5.47, -0.21, 30.6], [-4.35, 0.77, 28.7], [-5.47, -0.21, 26.79], [-4.35, 0.77, 24.88], [-2.95, 0.28, 34.42], [-1.83, 1.25, 32.51], [-2.95, 0.28, 30.6], [-1.83, 1.25, 28.7], [-2.95, 0.28, 26.79], [-1.83, 1.25, 24.88], [-3.79, -2.15, 34.42], [-2.67, -1.18, 32.51], [-3.79, -2.15, 30.6], [-2.67, -1.18, 28.7], [-3.79, -2.15, 26.79], [-2.67, -1.18, 24.88], [-0.43, 0.77, 34.42], [-5.19, -1.66, 32.51], [-0.43, 0.77, 30.6], [-5.19, -1.66, 28.7], [-0.43, 0.77, 26.79], [-5.19, -1.66, 24.88], [-1.27, 5.13, 34.42], [-0.15, 6.11, 32.51], [-1.27, 5.13, 30.6], [-0.15, 6.11, 28.7], [-1.27, 5.13, 26.79], [-0.15, 6.11, 24.88], [-2.11, 2.71, 34.42], [-0.99, 3.68, 32.51], [-2.11, 2.71, 30.6], [-0.99, 3.68, 28.7], [-2.11, 2.71, 26.79], [-0.99, 3.68, 24.88], [-4.63, 2.22, 34.42], [-3.51, 3.19, 32.51], [-4.63, 2.22, 30.6], [-3.51, 3.19, 28.7], [-4.63, 2.22, 26.79], [-3.51, 3.19, 24.88]], "relaxed_positions_A": [[-3.93, 2.26, 6.54], [-1.96, 1.13, 7.16], [-3.92, 0.01, 8.7], [-3.93, 2.26, 10.19], [-1.96, 1.13, 10.87], [-3.92, 2.27, 12.63], [-1.96, 1.13, 13.29], [-3.92, 0.0, 14.78], [-3.92, 2.27, 16.27], [-1.96, 1.13, 16.93], [-3.88, 2.24, 18.74], [-1.96, 1.13, 19.42], [-4.22, -0.18, 20.95], [-3.91, 2.29, 22.39], [-1.96, 1.15, 21.96], [-0.0, 2.26, 6.54], [-3.93, 4.53, 7.16], [-5.88, -3.39, 8.7], [-0.0, 2.26, 10.19], [-3.92, 4.53, 10.87], [0.0, 2.27, 12.63], [-3.92, -2.27, 13.29], [0.0, 0.0, 14.78], [0.0, 2.27, 16.27], [-3.92, -2.27, 16.93], [-0.05, 2.24, 18.74], [-3.92, -2.26, 19.38], [-5.57, 3.24, 20.96], [0.01, 2.28, 22.4], [-3.91, 4.56, 23.53], [-1.96, 5.66, 6.54], [-0.0, 4.53, 7.16], [-1.96, 3.4, 8.7], [-1.96, 5.66, 10.19], [-5.88, 1.13, 10.87], [-1.96, 5.66, 12.63], [0.0, 4.53, 13.29], [-1.96, 3.4, 14.78], [-1.96, 5.66, 16.27], [0.0, 4.53, 16.93], [-1.96, -1.08, 18.73], [0.0, 4.53, 19.38], [-1.97, 3.77, 20.97], [-1.95, -1.12, 22.4], [-5.87, 1.15, 23.46], [-5.58, -0.29, 34.75], [-4.46, 0.68, 32.84], [-5.58, -0.29, 30.93], [-4.47, 0.68, 29.0], [-5.56, -0.33, 26.95], [-4.5, 0.74, 25.05], [-3.06, 0.19, 34.75], [-1.94, 1.16, 32.84], [-3.06, 0.19, 30.93], [-1.94, 1.16, 29.03], [-3.09, 0.23, 27.03], [-1.94, 1.16, 25.12], [-3.9, -2.24, 34.75], [-2.78, -1.26, 32.84], [-3.9, -2.24, 30.93], [-2.77, -1.25, 29.0], [-3.9, -2.24, 27.08], [-2.93, -1.19, 25.15], [-0.54, 0.68, 34.75], [-5.3, -1.75, 32.84], [-0.54, 0.68, 30.93], [-5.32, -1.74, 29.0], [-0.56, 0.63, 27.02], [-5.3, -1.92, 25.14], [-1.38, 5.05, 34.75], [-0.26, 6.02, 32.84], [-1.38, 5.05, 30.93], [-0.26, 6.01, 29.0], [-1.43, 5.04, 26.96], [-0.3, 5.96, 25.05], [-2.22, 2.62, 34.75], [-1.1, 3.59, 32.84], [-2.22, 2.62, 30.93], [-1.09, 3.59, 29.0], [-2.18, 2.62, 27.02], [-1.03, 3.58, 25.05], [-4.74, 2.13, 34.75], [-3.62, 3.1, 32.84], [-4.74, 2.13, 30.93], [-3.62, 3.09, 29.0], [-4.73, 2.17, 26.95], [-3.48, 3.2, 25.14]], "largest_force_eV_per_A": 0.068}, "run_times": ["structure search with the learned potential PET-MAD and D3 (87 atoms): 119 s on 16 vCPUs (AMD EPYC).", "r²SCAN+rVV10 potentials and edges of a bulk crystal in our DFT code (5 atoms): 6 s on 16 vCPUs (AMD EPYC).", "HSE06 band edges of a bulk crystal in our DFT code (5 atoms): 7 s on 16 vCPUs (AMD EPYC).", "r²SCAN+rVV10 relaxation of a slab in our DFT code, 3 runs (42 to 87 atoms): 53 to 1,863 s each on 16 vCPUs (AMD EPYC).", "r²SCAN+rVV10 single point of a slab in our DFT code (87 atoms): 270 s on 60 vCPUs (Intel Xeon).", "r²SCAN+rVV10 single point of a slab in our DFT code, 2 runs (42 to 45 atoms): 25 to 96 s each on 16 vCPUs (AMD EPYC)."]}